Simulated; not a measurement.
{"material": "P-3m1 BaMg₂P₂(0001) on Fm-3m CaF₂(111)", "family": "junctions of semiconductors and insulators", "design": {"substrate": "CaF2", "film": "BaMg2P2", "fit": 1}, "method": "One abrupt interface between two stoichiometric slabs in vacuum, at 0 K, with the film strained to the substrate. Indices are on the axes of each space group's standard setting. Each crystal was relaxed beforehand in r²SCAN+rVV10 in VASP. The learned potential PET-MAD ranked its faces and endings, and with D3 chose the arrangement, and but for magnetic metals and some other magnets set the film's thinning and inner displacements and each slab's far face, which DFT holds as they are. r²SCAN+rVV10 in our DFT code (PAW, 480 eV, dipole correction) relaxed up to 6 Å on each side of the interface, and the same atoms of each slab alone, for up to three pairs of endings. The values are those of the pair with the highest work of separation less the cost of its two cuts, which is the potential's less what the bare slabs gain in DFT. Band edges are those of the unstrained bulk crystals in HSE06, plus any spin–orbit shift from r²SCAN in VASP, lined up by the atoms' potentials in each slab's middle, and followed to the interface along any field there.", "check_against_measurements": {"summary": "The valence offsets were compared with published measurements on 103 pairs, whatever face was measured, and the conduction offsets on 40, many of them derived from measured gaps. They were 0.91 and 0.93 eV off (root mean square). Half of the valence offsets were within 0.38 eV, but 19 missed by over 1 eV, and the worst by 3.9 eV. Sorted afterwards, those with a face that is said to be made neutral by a partly filled plane, or with a warning of a field, did no better than predicting no change, and those with a gap of over 6 eV were about 1.2 eV off. The work and the dipole are unchecked. About a fifth of the library was added after this comparison: most of its magnets, ordered alloys and semimetals, every crystal of over 24 atoms, and those with Pr, Nd or a noble gas.", "properties": {"valence offset": {"bar": "missed, with a mean error in a change of 0.92 eV, against a bar of 0.35 and 1.76 for predicting no change", "least_change_taken_as_resolved": "0.95 eV"}, "conduction offset": {"bar": "missed, with a mean error in a change of 0.70 eV, against a bar of 0.35 and 1.42 for predicting no change", "least_change_taken_as_resolved": "0.95 eV"}}}, "known_limit": "Our DFT code often warns that a k-mesh, which is shifted off Γ, lacks the crystal's symmetry. For 107 bulk crystals with that warning, the HSE06 gaps were within 0.1 eV of VASP's. Its effect on the slabs is untested.", "warnings": ["Nothing tests how far the two crystals would react in time, or whether this interface could be grown. Other faces, endings or oxygen contents can give very different values."], "substrate": {"formula": "CaF2", "space_group": "Fm-3m", "lattice_lengths_A": [5.427, 5.427, 5.427], "face": "(111)", "cells_in_the_ending": 1, "outer_planes_before_relaxing": "F, Ca at 0.8 Å, F at 1.6 Å", "on_the_relaxed_bare_face": "each element's outermost atom lies at a depth of 0.0 Å for F and 0.8 Å for Ca", "hse06_gap_eV": 9.49, "r2scan_rvv10_gap_without_spin_orbit_coupling_eV": 7.94, "spin_orbit_coupling_included": false, "bare_ionisation_energy_eV": 9.65, "bare_electron_affinity_eV": 0.16}, "film": {"formula": "BaMg2P2", "space_group": "P-3m1", "lattice_lengths_A": [4.35, 4.35, 7.578], "face": "(0001)", "cells_in_the_ending": 1, "outer_planes_before_relaxing": "Mg, P at 0.8 Å, Ba at 2.9 Å", "on_the_relaxed_bare_face": "each element's outermost atom lies at a depth of 0.0 Å for Mg, 0.5 Å for P and 2.7 Å for Ba", "note": "The lattice lengths are the unstrained crystal's, and the bare levels the strained film's.", "hse06_gap_eV": 1.76, "r2scan_rvv10_gap_without_spin_orbit_coupling_eV": 1.44, "spin_orbit_coupling_included": true, "bare_ionisation_energy_eV": 4.64, "bare_electron_affinity_eV": 2.88}, "fit": "3 cells of BaMg₂P₂(0001) on 4 of CaF₂(111), with [01-10] along [10-1], in 51.0 Å² and 117 atoms; the film is strained by +1.9% and +1.9% in the plane and −0.9% along its normal", "values": {"valence_offset_eV": 5.87, "conduction_offset_eV": -1.87, "work_of_separation_J_per_m2": 0.51, "shortest_distance_across_A": 2.03, "interface_dipole_eV": 0.85, "alignment": "straddling (type I), with the lower conduction edge in BaMg₂P₂ and the higher valence edge in BaMg₂P₂"}, "standard_errors": {}, "definitions": {"valence_offset_eV": "The film's valence edge less the substrate's.", "conduction_offset_eV": "The film's conduction edge less the substrate's.", "work_of_separation_J_per_m2": "The energy to part the interface into two relaxed slabs, with the film still strained.", "shortest_distance_across_A": "The shortest distance between an atom of the substrate and one of the film.", "interface_dipole_eV": "How far joining raises the film's levels against the substrate's, from where a common vacuum level puts them."}, "search": ["the learned potential PET-MAD, with D3's dispersion, relaxed 32 placings, and has a work of separation of 0.79 J/m² for this one", "CaF₂ ends, before relaxing and in one cell of its face, in F, Ca at 0.8 Å, F at 1.6 Å", "BaMg₂P₂ ends, before relaxing and in one cell of its face, in Mg, P at 0.8 Å, Ba at 2.9 Å"], "other_endings": [], "bonding": "shortest distance across 2.03 Å (Mg–F, the film's atom first); contacts within 1.17 times their covalent radii and 0.7 Å of both atoms' shortest: Mg–F 5.9 per nm² at 2.03–2.07 Å", "structure": {"cell_A": [[7.675, 0.0, 0.0], [-3.837, 6.647, 0.0], [0.0, 0.0, 53.76]], "symbols": "F Ca F F Ca F F Ca F F Ca F F Ca F F Ca F F Ca F F Ca F F Ca F F Ca F F Ca F F Ca F F Ca F F Ca F F Ca F F Ca F F Ca F F Ca F F Ca F F Ca F F Ca F F Ca F F Ca F F Ca F Mg P Ba P Mg Mg P Ba P Mg Mg P Ba P Mg Mg P Ba P Mg Mg P Ba P Mg Mg P Ba P Mg Mg P Ba P Mg Mg P Ba P Mg Mg P Ba P Mg", "substrate_atoms": 72, "positions_from_the_learned_potential_A": [[0.0, 0.0, 6.94], [1.92, 1.11, 7.75], [0.0, 2.22, 8.54], [1.92, 1.11, 10.08], [-0.0, 2.21, 10.86], [3.84, 6.64, 11.65], [0.0, 2.22, 13.22], [0.0, 0.0, 14.01], [1.92, 1.11, 14.79], [0.0, 0.0, 16.36], [1.92, 1.11, 17.14], [0.0, 2.22, 17.92], [1.92, 1.12, 19.53], [-0.0, 2.21, 20.24], [3.83, 6.64, 21.07], [0.09, 2.14, 22.62], [0.0, 0.01, 23.43], [2.06, 0.58, 24.51], [-1.91, 3.33, 6.94], [0.0, 4.43, 7.75], [-1.91, 5.54, 8.54], [0.0, 4.43, 10.08], [-1.92, 5.54, 10.86], [5.76, 3.32, 11.65], [-1.92, 5.54, 13.22], [-1.92, 3.32, 14.01], [0.0, 4.43, 14.79], [-1.92, 3.32, 16.36], [-0.0, 4.43, 17.14], [-1.92, 5.54, 17.92], [-0.0, 4.43, 19.56], [-1.93, 5.54, 20.24], [5.74, 3.29, 21.14], [-2.02, 5.52, 22.62], [-1.93, 3.43, 23.42], [-0.01, 4.43, 24.08], [3.84, 0.0, 6.94], [5.76, 1.11, 7.75], [3.84, 2.22, 8.54], [5.76, 1.11, 10.08], [3.83, 2.21, 10.86], [0.0, 6.64, 11.65], [3.84, 2.22, 13.22], [3.84, -0.0, 14.01], [5.76, 1.11, 14.79], [3.84, -0.0, 16.36], [5.76, 1.11, 17.14], [3.84, 2.22, 17.92], [5.75, 1.11, 19.53], [3.84, 2.22, 20.24], [3.82, 0.02, 21.12], [3.83, 2.2, 22.85], [0.05, 6.58, 23.38], [6.14, 1.5, 24.5], [1.92, 3.33, 6.94], [3.84, 4.43, 7.75], [1.92, 5.54, 8.54], [3.84, 4.43, 10.08], [1.92, 5.54, 10.86], [1.92, 3.32, 11.65], [1.92, 5.54, 13.22], [1.92, 3.32, 14.01], [3.84, 4.43, 14.79], [1.92, 3.32, 16.36], [3.84, 4.43, 17.14], [1.92, 5.54, 17.92], [3.84, 4.42, 19.53], [1.92, 5.55, 20.24], [1.96, 3.35, 21.12], [1.95, 5.65, 22.64], [1.83, 3.31, 23.39], [3.39, 4.54, 24.48], [1.31, 2.21, 46.82], [-1.24, 6.64, 46.3], [3.88, 2.21, 44.15], [1.32, 2.21, 42.09], [-1.24, 6.64, 41.34], [1.32, 2.21, 39.49], [-1.23, 6.65, 38.74], [3.88, 2.21, 36.66], [1.32, 2.21, 34.58], [-1.24, 6.64, 33.83], [1.32, 2.21, 31.98], [-1.23, 6.65, 31.23], [3.88, 2.21, 29.1], [1.31, 2.29, 27.08], [2.49, 0.07, 26.42], [-2.52, 4.43, 46.82], [-1.24, 2.21, 46.3], [0.04, 4.43, 44.15], [-2.52, 4.43, 42.09], [-1.24, 2.21, 41.34], [-2.52, 4.43, 39.49], [-1.23, 2.21, 38.74], [0.04, 4.43, 36.66], [-2.52, 4.43, 34.58], [-1.24, 2.21, 33.83], [-2.52, 4.43, 31.98], [-1.23, 2.21, 31.23], [0.04, 4.43, 29.11], [-2.45, 4.4, 27.09], [6.43, 2.08, 26.42], [1.31, 6.64, 46.82], [2.6, 4.43, 46.3], [-3.8, 6.65, 44.15], [1.32, 6.64, 42.09], [2.6, 4.43, 41.34], [1.32, 6.64, 39.49], [2.6, 4.43, 38.74], [-3.79, 6.65, 36.66], [1.32, 6.64, 34.58], [2.6, 4.43, 33.83], [1.32, 6.64, 31.98], [2.6, 4.43, 31.23], [-3.8, 6.65, 29.13], [1.28, 6.6, 27.08], [2.73, 4.49, 26.42]], "relaxed_positions_A": [[0.0, 0.0, 6.94], [1.92, 1.11, 7.75], [0.0, 2.22, 8.54], [1.92, 1.11, 10.08], [-0.0, 2.21, 10.86], [3.84, 6.64, 11.65], [0.0, 2.22, 13.22], [0.0, 0.0, 14.01], [1.92, 1.11, 14.79], [0.0, 0.0, 16.36], [1.92, 1.11, 17.14], [0.0, 2.22, 17.92], [1.94, 1.12, 19.49], [-0.0, 2.2, 20.26], [3.82, 6.64, 20.94], [0.14, 2.05, 22.53], [0.0, 0.02, 23.44], [2.11, 0.64, 24.35], [-1.91, 3.33, 6.94], [0.0, 4.43, 7.75], [-1.91, 5.54, 8.54], [0.0, 4.43, 10.08], [-1.92, 5.54, 10.86], [5.76, 3.32, 11.65], [-1.92, 5.54, 13.22], [-1.92, 3.32, 14.01], [0.0, 4.43, 14.79], [-1.92, 3.32, 16.36], [0.0, 4.43, 17.14], [-1.92, 5.54, 17.92], [-0.01, 4.43, 19.48], [-1.93, 5.54, 20.25], [5.76, 3.31, 21.11], [-2.08, 5.57, 22.54], [-2.06, 3.52, 23.43], [-0.03, 4.42, 23.81], [3.84, 0.0, 6.94], [5.76, 1.11, 7.75], [3.84, 2.22, 8.54], [5.76, 1.11, 10.08], [3.83, 2.21, 10.86], [0.0, 6.64, 11.65], [3.84, 2.22, 13.22], [3.84, 0.0, 14.01], [5.76, 1.11, 14.79], [3.84, 0.0, 16.36], [5.76, 1.11, 17.14], [3.84, 2.22, 17.92], [5.73, 1.12, 19.48], [3.84, 2.22, 20.28], [3.83, -0.01, 21.08], [3.81, 2.2, 22.69], [0.16, 6.62, 23.38], [6.06, 1.52, 24.31], [1.92, 3.33, 6.94], [3.84, 4.43, 7.75], [1.92, 5.54, 8.54], [3.84, 4.43, 10.08], [1.92, 5.54, 10.86], [1.92, 3.32, 11.65], [1.92, 5.54, 13.22], [1.92, 3.32, 14.01], [3.84, 4.43, 14.79], [1.92, 3.32, 16.36], [3.84, 4.43, 17.14], [1.92, 5.54, 17.92], [3.85, 4.4, 19.48], [1.93, 5.54, 20.25], [1.93, 3.35, 21.07], [2.01, 5.66, 22.57], [1.81, 3.22, 23.38], [3.44, 4.46, 24.3], [1.32, 2.21, 46.63], [-1.24, 6.64, 46.1], [3.88, 2.21, 43.95], [1.32, 2.21, 41.9], [-1.24, 6.64, 41.14], [1.32, 2.21, 39.29], [-1.23, 6.64, 38.54], [3.88, 2.21, 36.47], [1.32, 2.21, 34.39], [-1.24, 6.64, 33.64], [1.32, 2.21, 31.78], [-1.23, 6.64, 31.03], [3.89, 2.21, 28.96], [1.3, 2.31, 26.84], [2.49, 0.09, 26.26], [-2.52, 4.43, 46.63], [-1.24, 2.21, 46.1], [0.04, 4.43, 43.95], [-2.51, 4.43, 41.9], [-1.24, 2.21, 41.14], [-2.51, 4.43, 39.29], [-1.23, 2.21, 38.54], [0.04, 4.43, 36.47], [-2.51, 4.43, 34.39], [-1.24, 2.21, 33.64], [-2.51, 4.43, 31.78], [-1.23, 2.21, 31.03], [0.05, 4.43, 28.97], [-2.43, 4.41, 26.85], [6.41, 2.08, 26.24], [1.32, 6.64, 46.63], [2.6, 4.42, 46.1], [-3.79, 6.64, 43.95], [1.32, 6.64, 41.9], [2.6, 4.43, 41.14], [1.32, 6.64, 39.29], [2.6, 4.43, 38.54], [-3.79, 6.64, 36.47], [1.32, 6.64, 34.39], [2.6, 4.43, 33.64], [1.32, 6.64, 31.78], [2.6, 4.43, 31.03], [-3.79, 6.65, 28.97], [1.27, 6.57, 26.81], [2.75, 4.46, 26.25]], "largest_force_eV_per_A": 0.075}, "run_times": ["structure search with the learned potential PET-MAD and D3 (117 atoms): 184 s on 16 vCPUs (AMD EPYC).", "r²SCAN+rVV10 potentials and edges of a bulk crystal in our DFT code, 2 runs (3 to 5 atoms): 4 to 9 s each on 16 vCPUs (AMD EPYC, Intel Xeon).", "HSE06 band edges of a bulk crystal in our DFT code, 2 runs (3 to 5 atoms): 5 to 8 s each on 16 vCPUs (AMD EPYC, Intel Xeon).", "r²SCAN+rVV10 relaxation of a slab in our DFT code, 3 runs (45 to 117 atoms): 82 to 1,080 s each on 16 vCPUs (AMD EPYC, Intel Xeon).", "r²SCAN+rVV10 single point of a slab in our DFT code, 3 runs (45 to 117 atoms): 16 to 151 s each on 16 vCPUs (AMD EPYC)."]}